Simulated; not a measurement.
{"formula": "PdTi5S10", "space_group": "P-1", "property": "orbital make-up of the electronic states", "method": {"name": "r²SCAN, with Löwdin's projections of the states", "program": "our DFT code", "known_error": "In our tests on 61 crystals, our DFT code and VASP agreed within 0.05 eV on a centre and 1 point on a share nine times in ten, but another choice of orbitals often changes a share by 10 to 60% of itself, and typically moves a centre by 0.1 eV, or by 0.3 for an early metal's d and 0.7 for a metal's p."}, "notes": ["Our DFT code projects the states on free atoms' orbitals, made orthogonal by Löwdin's method, and our own script averages over energy, so counts and shares are approximate.", "A shell's centre is the mean energy of the middle 80% of its filled states, over all its element's atoms, and its marks are the means around their 10% and 90% points. Its count includes its share of the bonds, so a formally empty shell has one too.", "Energies are from the Fermi level, and states are counted down to −12 eV, or −17 for Ti 3d and S 3p. A shell may have gaps between its marks, so its centre is a mean and needn't be a level. Weight in a distant band can pull a mark far out, and the centre too.", "Densities of states are of both spins, and are converged to about 5%, except beside narrow peaks and in dips. Those at the Fermi level are averaged over about 0.1 eV, so beside a steep edge they take in its tail.", "The rest of the states lies in shells that aren't named, such as most elements' outer s, or in no orbital, as between the atoms. Most metals' empty p shells aren't projected on, so their neighbours' counts and shares take in part of that weight."], "structure": {"cell": {"a": 5.933, "b": 6.847, "c": 8.37, "alpha": 107.7, "beta": 110.96, "gamma": 89.67}, "sites": [["Pd", "1a", 0, 0, 0], ["Ti", "1e", 0.5, 0.5, 0], ["Ti", "2i", 0.1031, 0.693, 0.2082], ["Ti", "2i", 0.3023, 0.1008, 0.6013], ["S", "2i", 0.0151, 0.9576, 0.6941], ["S", "2i", 0.1859, 0.4436, 0.7032], ["S", "2i", 0.2172, 0.3566, 0.0961], ["S", "2i", 0.383, 0.8418, 0.1036], ["S", "2i", 0.4179, 0.7575, 0.4986]], "relaxed_in": "r²SCAN", "starting_structure": "a guess, made by putting other elements into another crystal's structure, and relaxing or resizing it with learned potentials"}, "values": {"filled_shells": {"Pd 4d": {"electrons_per_atom": 8.9, "centre_eV": -3.0, "lower_mark_eV": -5.3, "upper_mark_eV": -0.9}, "Ti 3d": {"electrons_per_atom": 2.7, "centre_eV": -3.47, "lower_mark_eV": null, "upper_mark_eV": -1.0}, "S 3p": {"electrons_per_atom": 4.6, "centre_eV": -3.58, "lower_mark_eV": -5.5, "upper_mark_eV": -1.6}}, "states_at_the_fermi_level_per_eV_per_atom": 0.18, "mean_states_per_eV_per_atom_in_ranges_from_the_fermi_level": {"−1.5 to 0 eV": 0.31, "−0.3 to 0 eV": 0.26, "0 to 0.3 eV": 0.27, "0 to 1.5 eV": 0.8}, "shares_at_the_fermi_level_percent": {"Ti 3d": 52, "S 3p": 27, "Pd 4d": 15, "the rest": 5}, "states_at_the_fermi_level_per_eV_per_atom_of_its_element": {"Pd 4d": 0.45, "Ti 3d": 0.31, "S 3p": 0.08}}, "ground_state": {"method": "r²SCAN", "program": "our DFT code", "energy_above_hull_meV_per_atom": 2, "magnetic_order": "none"}, "notes_on_the_results": {"notes": ["Part of Ti 3d lies far down, among the s bands, which pull its lower mark down to −8.3 eV, so that isn't given as a value.", "Within 1.5 eV of the Fermi level the density of states, per eV and atom and averaged over about 0.1 eV, is highest (1.85) at +1.45 eV. Within 1.5 eV of the Fermi level it is lowest (0.16) at −0.95 eV."]}, "run_times": {"this_property": ["Our DFT code, r²SCAN single point with density of states (16 atoms, 210 k-points, 1,080-point k-mesh for the density of states): 96 s on 16 vCPUs (AMD EPYC)."]}}